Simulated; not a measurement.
{"material": "R-3m Al₄C₃(0001) on P2₁/c Bi₂O₃(010)", "family": "junctions of semiconductors and insulators", "design": {"substrate": "Bi2O3", "film": "Al4C3", "fit": 1}, "method": "One abrupt interface between two stoichiometric slabs in vacuum, at 0 K, with the film strained to the substrate. Indices are on the axes of each space group's standard setting. Each crystal was relaxed beforehand in r²SCAN+rVV10 in VASP. The learned potential PET-MAD ranked its faces and endings, and with D3 chose the arrangement, and but for magnetic metals and some other magnets set the film's thinning and inner displacements and each slab's far face, which DFT holds as they are. r²SCAN+rVV10 in our DFT code (PAW, 480 eV, dipole correction) relaxed up to 6 Å on each side of the interface, and the same atoms of each slab alone, for up to three pairs of endings. The values are those of the pair with the highest work of separation less the cost of its two cuts, which is the potential's less what the bare slabs gain in DFT. Band edges are those of the unstrained bulk crystals in HSE06, plus any spin–orbit shift, lined up by the atoms' potentials in each slab's middle, and followed to the interface along any field there. The spin–orbit shifts of Bi₂O₃ are HSE06's own, on that build. They're how far the whole zone's edges move, against the mean potential, when the coupling is turned on.", "check_against_measurements": {"summary": "The valence offsets were compared with published measurements on 103 pairs, whatever face was measured, and the conduction offsets on 40, many of them derived from measured gaps. They were 0.91 and 0.93 eV off (root mean square). Half of the valence offsets were within 0.38 eV, but 19 missed by over 1 eV, and the worst by 3.9 eV. Sorted afterwards, those with a face that is said to be made neutral by a partly filled plane, or with a warning of a field, did no better than predicting no change, and those with a gap of over 6 eV were about 1.2 eV off. The work and the dipole are unchecked. About a fifth of the library was added after this comparison: most of its magnets, ordered alloys and semimetals, every crystal of over 24 atoms, and those with Pr, Nd or a noble gas.", "properties": {"valence offset": {"bar": "missed, with a mean error in a change of 0.92 eV, against a bar of 0.35 and 1.76 for predicting no change", "least_change_taken_as_resolved": "0.95 eV"}, "conduction offset": {"bar": "missed, with a mean error in a change of 0.70 eV, against a bar of 0.35 and 1.42 for predicting no change", "least_change_taken_as_resolved": "0.95 eV"}}}, "known_limit": "Our DFT code often warns that a k-mesh, which is shifted off Γ, lacks the crystal's symmetry. For 107 bulk crystals with that warning, the HSE06 gaps were within 0.1 eV of VASP's. Its effect on the slabs is untested.", "warnings": ["Nothing tests how far the two crystals would react in time, or whether this interface could be grown. Other faces, endings or oxygen contents can give very different values."], "caution": "Some of these results are doubtful; see the notes after them.", "substrate": {"formula": "Bi2O3", "space_group": "P2_1/c", "lattice_lengths_A": [5.869, 8.058, 7.445], "face": "(010)", "cells_in_the_ending": 1, "outer_planes_before_relaxing": "BiO, BiO₂ at 1.3 Å, BiO₂ at 2.0 Å", "on_the_relaxed_bare_face": "each element's outermost atom lies at a depth of 0.0 Å for O and 0.1 Å for Bi", "hse06_gap_eV": 2.94, "r2scan_rvv10_gap_without_spin_orbit_coupling_eV": 2.6, "spin_orbit_coupling_included": true, "bare_ionisation_energy_eV": 5.73, "bare_electron_affinity_eV": 2.79}, "film": {"formula": "Al4C3", "space_group": "R-3m", "lattice_lengths_A": [3.33, 3.33, 24.898], "face": "(0001)", "cells_in_the_ending": 1, "outer_planes_before_relaxing": "Al, C at 0.3 Å, Al at 2.2 Å", "on_the_relaxed_bare_face": "each element's outermost atom lies at a depth of 0.0 Å for Al and 0.2 Å for C", "note": "The lattice lengths are the unstrained crystal's, and the bare levels the strained film's.", "hse06_gap_eV": 2.14, "r2scan_rvv10_gap_without_spin_orbit_coupling_eV": 1.67, "spin_orbit_coupling_included": false, "bare_ionisation_energy_eV": 5.04, "bare_electron_affinity_eV": 2.9}, "fit": "8 cells of Al₄C₃(0001) on 2 of Bi₂O₃(010), with [10-10] along [100], in 80.6 Å² and 268 atoms; the film is strained by +3.3% and +1.6% in the plane and −0.5% along its normal", "values": {"valence_offset_eV": 1.22, "conduction_offset_eV": 0.42, "work_of_separation_J_per_m2": 0.73, "shortest_distance_across_A": 1.85, "interface_dipole_eV": 0.53, "alignment": "staggered (type II), with the lower conduction edge in Bi₂O₃ and the higher valence edge in Al₄C₃"}, "standard_errors": {}, "definitions": {"valence_offset_eV": "The film's valence edge less the substrate's.", "conduction_offset_eV": "The film's conduction edge less the substrate's.", "work_of_separation_J_per_m2": "The energy to part the interface into two relaxed slabs, with the film still strained.", "shortest_distance_across_A": "The shortest distance between an atom of the substrate and one of the film.", "interface_dipole_eV": "How far joining raises the film's levels against the substrate's, from where a common vacuum level puts them."}, "search": ["the learned potential PET-MAD, with D3's dispersion, relaxed 32 placings, and has a work of separation of 0.79 J/m² for this one", "Bi₂O₃ ends, before relaxing and in one cell of its face, in BiO, BiO₂ at 1.3 Å, BiO₂ at 2.0 Å", "Al₄C₃ ends, before relaxing and in one cell of its face, in Al, C at 0.3 Å, Al at 2.2 Å"], "other_endings": [], "bonding": "shortest distance across 1.85 Å (Al–O, the film's atom first); contacts within 1.17 times their covalent radii and 0.7 Å of both atoms' shortest: Al–O 3.7 per nm² at 1.85–2.00 Å, C–Bi 1.2 per nm² at 2.45 Å, Al–Bi 2.5 per nm² at 2.85–2.91 Å", "structure": {"cell_A": [[5.869, 0.0, 0.0], [-0.127, 13.738, 0.0], [0.0, 0.0, 57.6]], "symbols": "O Bi O Bi O O Bi O Bi O O Bi O Bi O O Bi O Bi O O Bi O Bi O O Bi O Bi O O Bi O Bi O O Bi O Bi O O Bi O Bi O O Bi O Bi O O Bi O Bi O O Bi O Bi O O Bi O Bi O O Bi O Bi O O Bi O Bi O O Bi O Bi O O Bi O Bi O O Bi O Bi O O Bi O Bi O O Bi O Bi O Al C Al C Al C Al Al C Al C Al C Al Al C Al C Al C Al Al C Al C Al C Al Al C Al C Al C Al Al C Al C Al C Al Al C Al C Al C Al Al C Al C Al C Al Al C Al C Al C Al Al C Al C Al C Al Al C Al C Al C Al Al C Al C Al C Al Al C Al C Al C Al Al C Al C Al C Al Al C Al C Al C Al Al C Al C Al C Al Al C Al C Al C Al Al C Al C Al C Al Al C Al C Al C Al Al C Al C Al C Al Al C Al C Al C Al Al C Al C Al C Al Al C Al C Al C Al Al C Al C Al C Al", "substrate_atoms": 100, "positions_from_the_learned_potential_A": [[0.53, 4.81, 6.67], [2.36, 5.8, 6.73], [3.38, 4.24, 7.73], [3.43, 1.82, 7.86], [1.5, 0.03, 8.01], [1.58, 6.76, 8.48], [5.34, 4.85, 8.5], [5.31, 2.51, 8.62], [0.52, 0.86, 9.68], [2.51, 2.02, 9.74], [3.86, 5.47, 10.69], [1.96, 4.39, 10.78], [0.96, 6.01, 11.89], [3.81, 1.53, 11.9], [0.05, 3.36, 12.01], [2.82, 3.51, 12.53], [4.93, 5.33, 12.64], [1.91, 0.86, 12.66], [0.92, 2.51, 13.78], [4.84, 1.42, 13.89], [0.41, 4.86, 14.68], [2.35, 5.94, 14.79], [3.35, 4.29, 15.92], [3.49, 1.9, 15.93], [1.38, 0.08, 16.04], [1.49, 6.79, 16.56], [5.25, 4.97, 16.67], [5.39, 2.58, 16.69], [0.52, 0.93, 17.81], [2.47, 2.01, 17.92], [3.9, 5.45, 18.71], [1.96, 4.36, 18.82], [0.96, 6.01, 19.94], [3.81, 1.53, 19.96], [0.05, 3.36, 20.07], [2.82, 3.51, 20.59], [4.92, 5.31, 20.66], [1.89, 0.84, 20.68], [0.9, 2.47, 21.81], [4.79, 1.47, 21.99], [0.43, 4.78, 22.69], [2.37, 6.07, 22.62], [3.42, 4.39, 23.77], [3.43, 2.13, 24.0], [1.41, 0.16, 24.11], [1.32, 6.78, 24.35], [5.32, 5.12, 24.52], [5.37, 2.73, 24.72], [0.44, 1.21, 25.83], [2.3, 2.31, 25.99], [3.4, 11.68, 6.67], [5.23, 12.67, 6.73], [0.39, 11.11, 7.73], [0.43, 8.69, 7.86], [4.37, 6.9, 8.01], [4.45, 13.62, 8.48], [2.34, 11.72, 8.5], [2.31, 9.38, 8.62], [3.39, 7.73, 9.68], [5.38, 8.89, 9.74], [0.86, 12.34, 10.69], [4.83, 11.26, 10.78], [3.83, 12.88, 11.89], [0.82, 8.4, 11.9], [2.92, 10.22, 12.01], [5.69, 10.38, 12.53], [1.93, 12.2, 12.64], [4.78, 7.73, 12.66], [3.79, 9.38, 13.78], [1.84, 8.29, 13.89], [3.28, 11.73, 14.68], [5.22, 12.81, 14.79], [0.35, 11.16, 15.92], [0.49, 8.77, 15.93], [4.26, 6.95, 16.04], [4.36, 13.66, 16.56], [2.25, 11.84, 16.67], [2.4, 9.44, 16.69], [3.39, 7.8, 17.81], [5.34, 8.88, 17.92], [0.9, 12.32, 18.71], [4.83, 11.23, 18.82], [3.83, 12.88, 19.94], [0.82, 8.4, 19.96], [2.92, 10.22, 20.07], [5.69, 10.38, 20.59], [1.91, 12.21, 20.66], [4.75, 7.73, 20.67], [3.82, 9.34, 21.81], [1.84, 8.34, 21.98], [3.28, 11.66, 23.02], [5.24, 12.78, 23.02], [0.44, 11.26, 24.22], [0.38, 8.77, 24.49], [4.18, 7.03, 23.76], [4.37, 0.02, 24.61], [2.33, 12.15, 24.83], [2.15, 9.08, 25.89], [3.14, 7.14, 25.89], [5.16, 7.95, 26.14], [0.33, 6.0, 50.93], [2.3, 6.0, 50.73], [2.29, 6.0, 48.79], [0.35, 5.99, 47.8], [1.35, 4.27, 46.82], [1.35, 4.27, 44.91], [0.36, 5.98, 44.59], [1.34, 4.27, 42.78], [0.36, 5.98, 42.45], [0.35, 5.99, 40.54], [1.35, 4.26, 39.55], [5.27, 4.26, 38.57], [5.26, 4.27, 36.66], [1.36, 4.26, 36.33], [2.34, 2.55, 34.52], [1.35, 4.26, 34.19], [1.35, 4.28, 32.28], [2.32, 5.98, 31.27], [0.31, 6.01, 30.33], [0.35, 5.99, 28.4], [5.33, 7.77, 27.96], [0.36, 2.57, 50.93], [2.33, 2.56, 50.73], [2.32, 2.56, 48.79], [0.38, 2.56, 47.8], [1.38, 0.83, 46.82], [1.38, 0.83, 44.91], [0.4, 2.54, 44.59], [1.38, 0.83, 42.78], [0.39, 2.54, 42.45], [0.38, 2.55, 40.54], [1.38, 0.83, 39.55], [5.3, 0.82, 38.57], [5.29, 0.83, 36.66], [1.39, 0.82, 36.33], [2.24, 12.85, 34.52], [1.39, 0.83, 34.19], [1.35, 0.83, 32.29], [2.35, 2.54, 31.34], [0.49, 2.56, 30.29], [0.42, 2.53, 28.34], [5.3, 4.26, 28.21], [3.28, 4.29, 50.93], [5.25, 4.28, 50.73], [5.24, 4.28, 48.79], [3.3, 4.27, 47.8], [4.3, 2.55, 46.82], [4.3, 2.55, 44.91], [3.32, 4.26, 44.59], [4.29, 2.55, 42.78], [3.31, 4.26, 42.45], [3.3, 4.27, 40.54], [4.3, 2.55, 39.55], [2.35, 2.54, 38.57], [2.34, 2.55, 36.66], [4.31, 2.54, 36.33], [5.29, 0.83, 34.52], [4.3, 2.54, 34.19], [4.34, 2.54, 32.28], [5.28, 4.25, 31.31], [3.35, 4.17, 30.32], [3.34, 4.23, 28.39], [2.31, 5.9, 28.4], [0.27, 12.87, 50.93], [2.23, 12.87, 50.73], [2.23, 12.87, 48.79], [0.28, 12.86, 47.8], [1.29, 11.14, 46.82], [1.29, 11.13, 44.91], [0.3, 12.84, 44.59], [1.28, 11.14, 42.78], [0.3, 12.85, 42.45], [0.29, 12.86, 40.54], [1.29, 11.13, 39.55], [5.21, 11.13, 38.57], [5.2, 11.13, 36.66], [1.3, 11.13, 36.33], [2.27, 9.42, 34.52], [1.29, 11.13, 34.19], [1.3, 11.12, 32.29], [2.25, 12.82, 31.32], [0.33, 12.78, 30.37], [0.32, 12.83, 28.42], [5.26, 0.78, 28.45], [3.31, 0.85, 50.93], [5.28, 0.85, 50.73], [5.27, 0.85, 48.79], [3.33, 0.84, 47.8], [4.21, 12.85, 46.82], [4.2, 12.85, 44.91], [3.35, 0.82, 44.59], [4.2, 12.85, 42.78], [3.34, 0.83, 42.45], [3.33, 0.83, 40.54], [4.21, 12.85, 39.55], [2.26, 12.84, 38.57], [2.25, 12.85, 36.66], [4.21, 12.84, 36.33], [5.19, 11.14, 34.52], [4.21, 12.85, 34.19], [4.19, 12.82, 32.27], [5.31, 0.82, 31.27], [3.28, 0.85, 30.36], [3.32, 0.82, 28.45], [2.44, 2.53, 27.83], [0.3, 9.44, 50.93], [2.26, 9.43, 50.73], [2.26, 9.43, 48.79], [0.32, 9.43, 47.8], [1.32, 7.7, 46.82], [1.32, 7.7, 44.91], [0.33, 9.41, 44.59], [1.31, 7.7, 42.78], [0.33, 9.41, 42.45], [0.32, 9.42, 40.54], [1.32, 7.7, 39.55], [5.24, 7.69, 38.57], [5.23, 7.7, 36.66], [1.33, 7.69, 36.33], [2.31, 5.98, 34.52], [1.32, 7.7, 34.19], [1.34, 7.69, 32.28], [2.31, 9.4, 31.33], [0.39, 9.39, 30.31], [0.36, 9.46, 28.42], [5.23, 11.12, 28.19], [3.22, 11.16, 50.93], [5.18, 11.15, 50.73], [5.18, 11.15, 48.79], [3.24, 11.14, 47.8], [4.24, 9.42, 46.82], [4.24, 9.42, 44.91], [3.25, 11.13, 44.59], [4.23, 9.42, 42.78], [3.25, 11.13, 42.45], [3.24, 11.14, 40.54], [4.24, 9.42, 39.55], [2.29, 9.41, 38.57], [2.28, 9.42, 36.66], [4.25, 9.41, 36.33], [5.22, 7.7, 34.52], [4.24, 9.41, 34.19], [4.26, 9.41, 32.29], [5.21, 11.12, 31.33], [3.26, 11.03, 30.28], [3.26, 11.1, 28.33], [2.3, 12.83, 28.28], [3.25, 7.72, 50.93], [5.22, 7.72, 50.73], [5.21, 7.72, 48.79], [3.27, 7.71, 47.8], [4.27, 5.98, 46.82], [4.27, 5.98, 44.91], [3.28, 7.69, 44.59], [4.26, 5.98, 42.78], [3.28, 7.7, 42.45], [3.27, 7.7, 40.54], [4.27, 5.98, 39.55], [2.32, 5.97, 38.57], [2.31, 5.98, 36.66], [4.28, 5.98, 36.33], [5.26, 4.27, 34.52], [4.27, 5.98, 34.19], [4.24, 5.99, 32.28], [5.24, 7.7, 31.32], [3.32, 7.75, 30.27], [3.28, 7.7, 28.34], [2.24, 9.44, 27.83]], "relaxed_positions_A": [[0.53, 4.81, 6.67], [2.36, 5.8, 6.73], [3.38, 4.24, 7.73], [3.43, 1.82, 7.86], [1.5, 0.03, 8.01], [1.58, 6.76, 8.48], [5.34, 4.85, 8.5], [5.31, 2.51, 8.62], [0.52, 0.86, 9.68], [2.51, 2.02, 9.74], [3.86, 5.47, 10.69], [1.96, 4.39, 10.78], [0.96, 6.01, 11.89], [3.81, 1.53, 11.9], [0.05, 3.36, 12.01], [2.82, 3.51, 12.53], [4.93, 5.33, 12.64], [1.91, 0.86, 12.66], [0.92, 2.51, 13.78], [4.84, 1.42, 13.89], [0.41, 4.86, 14.68], [2.35, 5.94, 14.79], [3.35, 4.29, 15.92], [3.49, 1.9, 15.93], [1.38, 0.08, 16.04], [1.49, 6.79, 16.56], [5.25, 4.97, 16.67], [5.39, 2.58, 16.69], [0.52, 0.93, 17.81], [2.47, 2.01, 17.92], [3.9, 5.45, 18.71], [1.96, 4.36, 18.82], [0.96, 6.01, 19.94], [3.81, 1.53, 19.96], [0.05, 3.36, 20.07], [2.82, 3.51, 20.59], [4.93, 5.3, 20.67], [1.89, 0.84, 20.65], [0.88, 2.46, 21.82], [4.78, 1.47, 21.96], [0.43, 4.76, 22.68], [2.39, 6.04, 22.62], [3.41, 4.41, 23.76], [3.41, 2.1, 24.0], [1.38, 0.17, 24.06], [1.32, 6.77, 24.32], [5.32, 5.13, 24.5], [5.35, 2.71, 24.68], [0.41, 1.2, 25.83], [2.3, 2.27, 25.97], [3.4, 11.68, 6.67], [5.23, 12.67, 6.73], [0.39, 11.11, 7.73], [0.43, 8.69, 7.86], [4.37, 6.9, 8.01], [4.45, 13.62, 8.48], [2.34, 11.72, 8.5], [2.31, 9.38, 8.62], [3.39, 7.73, 9.68], [5.38, 8.89, 9.74], [0.86, 12.34, 10.69], [4.83, 11.26, 10.78], [3.83, 12.88, 11.89], [0.82, 8.4, 11.9], [2.92, 10.22, 12.01], [5.69, 10.38, 12.53], [1.93, 12.2, 12.64], [4.78, 7.73, 12.66], [3.79, 9.38, 13.78], [1.84, 8.29, 13.89], [3.28, 11.73, 14.68], [5.22, 12.81, 14.79], [0.35, 11.16, 15.92], [0.49, 8.77, 15.93], [4.26, 6.95, 16.04], [4.36, 13.66, 16.56], [2.25, 11.84, 16.67], [2.4, 9.44, 16.69], [3.39, 7.8, 17.81], [5.34, 8.88, 17.92], [0.9, 12.32, 18.71], [4.83, 11.23, 18.82], [3.83, 12.88, 19.94], [0.82, 8.4, 19.96], [2.92, 10.22, 20.07], [5.69, 10.38, 20.59], [1.92, 12.2, 20.67], [4.75, 7.74, 20.63], [3.81, 9.32, 21.82], [1.82, 8.35, 21.97], [3.25, 11.65, 22.98], [5.21, 12.77, 22.98], [0.37, 11.27, 24.21], [0.38, 8.73, 24.46], [4.22, 7.01, 23.7], [4.32, 0.01, 24.56], [2.28, 12.15, 24.8], [2.14, 9.05, 25.87], [3.14, 7.14, 25.94], [5.17, 7.91, 26.12], [0.34, 5.99, 50.93], [2.31, 5.99, 50.72], [2.3, 5.99, 48.78], [0.36, 5.98, 47.79], [1.36, 4.26, 46.82], [1.36, 4.26, 44.91], [0.37, 5.97, 44.58], [1.35, 4.26, 42.78], [0.37, 5.97, 42.45], [0.36, 5.98, 40.54], [1.36, 4.25, 39.55], [5.28, 4.25, 38.57], [5.27, 4.26, 36.65], [1.37, 4.25, 36.33], [2.35, 2.54, 34.52], [1.36, 4.25, 34.19], [1.35, 4.27, 32.28], [2.33, 5.97, 31.25], [0.31, 6.0, 30.32], [0.36, 5.98, 28.39], [5.34, 7.76, 27.95], [0.37, 2.56, 50.93], [2.34, 2.55, 50.72], [2.33, 2.55, 48.78], [0.39, 2.55, 47.79], [1.39, 0.82, 46.82], [1.39, 0.82, 44.91], [0.4, 2.53, 44.58], [1.38, 0.82, 42.78], [0.4, 2.53, 42.45], [0.39, 2.54, 40.54], [1.39, 0.82, 39.55], [5.31, 0.81, 38.57], [5.3, 0.82, 36.65], [1.4, 0.81, 36.33], [2.25, 12.84, 34.52], [1.39, 0.82, 34.19], [1.36, 0.82, 32.29], [2.36, 2.53, 31.32], [0.5, 2.56, 30.28], [0.42, 2.52, 28.33], [5.3, 4.25, 28.2], [3.29, 4.28, 50.93], [5.26, 4.27, 50.72], [5.25, 4.27, 48.78], [3.31, 4.26, 47.79], [4.31, 2.54, 46.82], [4.31, 2.54, 44.91], [3.32, 4.25, 44.58], [4.3, 2.54, 42.78], [3.32, 4.25, 42.45], [3.31, 4.26, 40.54], [4.31, 2.54, 39.55], [2.36, 2.53, 38.57], [2.35, 2.54, 36.65], [4.32, 2.53, 36.33], [5.3, 0.82, 34.52], [4.31, 2.53, 34.19], [4.34, 2.53, 32.28], [5.29, 4.24, 31.29], [3.36, 4.15, 30.3], [3.35, 4.22, 28.38], [2.31, 5.88, 28.43], [0.28, 12.86, 50.93], [2.24, 12.86, 50.72], [2.24, 12.86, 48.78], [0.29, 12.85, 47.79], [1.3, 11.12, 46.82], [1.29, 11.12, 44.91], [0.31, 12.83, 44.58], [1.29, 11.13, 42.78], [0.3, 12.84, 42.45], [0.29, 12.85, 40.54], [1.3, 11.12, 39.55], [5.22, 11.12, 38.57], [5.21, 11.12, 36.65], [1.3, 11.12, 36.33], [2.28, 9.41, 34.52], [1.3, 11.12, 34.19], [1.31, 11.12, 32.29], [2.25, 12.82, 31.31], [0.34, 12.77, 30.35], [0.32, 12.83, 28.41], [5.27, 0.78, 28.47], [3.32, 0.84, 50.93], [5.29, 0.84, 50.72], [5.28, 0.84, 48.78], [3.34, 0.83, 47.79], [4.22, 12.84, 46.82], [4.21, 12.84, 44.91], [3.36, 0.81, 44.58], [4.21, 12.84, 42.78], [3.35, 0.82, 42.45], [3.34, 0.82, 40.54], [4.21, 12.84, 39.55], [2.27, 12.83, 38.57], [2.26, 12.84, 36.65], [4.22, 12.83, 36.33], [5.2, 11.13, 34.52], [4.22, 12.84, 34.19], [4.19, 12.81, 32.27], [5.32, 0.82, 31.26], [3.29, 0.84, 30.35], [3.34, 0.81, 28.44], [2.44, 2.51, 27.82], [0.31, 9.43, 50.93], [2.27, 9.42, 50.72], [2.27, 9.42, 48.78], [0.32, 9.41, 47.79], [1.33, 7.69, 46.82], [1.33, 7.69, 44.91], [0.34, 9.4, 44.58], [1.32, 7.69, 42.78], [0.34, 9.4, 42.45], [0.33, 9.41, 40.54], [1.33, 7.69, 39.55], [5.25, 7.68, 38.57], [5.24, 7.69, 36.65], [1.34, 7.68, 36.33], [2.31, 5.97, 34.52], [1.33, 7.69, 34.19], [1.35, 7.69, 32.27], [2.32, 9.39, 31.31], [0.39, 9.39, 30.3], [0.36, 9.46, 28.41], [5.23, 11.11, 28.17], [3.23, 11.15, 50.93], [5.19, 11.14, 50.72], [5.19, 11.14, 48.78], [3.24, 11.13, 47.79], [4.25, 9.41, 46.82], [4.24, 9.41, 44.91], [3.26, 11.12, 44.58], [4.24, 9.41, 42.78], [3.26, 11.12, 42.45], [3.24, 11.13, 40.54], [4.25, 9.4, 39.55], [2.3, 9.4, 38.57], [2.29, 9.41, 36.65], [4.25, 9.4, 36.33], [5.23, 7.69, 34.52], [4.25, 9.4, 34.19], [4.26, 9.41, 32.28], [5.21, 11.11, 31.31], [3.27, 11.03, 30.26], [3.27, 11.1, 28.32], [2.3, 12.82, 28.27], [3.26, 7.71, 50.93], [5.22, 7.71, 50.72], [5.22, 7.71, 48.78], [3.28, 7.7, 47.79], [4.28, 5.97, 46.82], [4.28, 5.97, 44.91], [3.29, 7.68, 44.58], [4.27, 5.97, 42.78], [3.29, 7.69, 42.45], [3.28, 7.69, 40.54], [4.28, 5.97, 39.55], [2.33, 5.96, 38.57], [2.32, 5.97, 36.65], [4.29, 5.97, 36.33], [5.27, 4.26, 34.52], [4.28, 5.97, 34.19], [4.24, 5.99, 32.27], [5.24, 7.69, 31.3], [3.33, 7.75, 30.26], [3.28, 7.68, 28.32], [2.24, 9.44, 27.83]], "largest_force_eV_per_A": 0.078}, "notes_on_the_results": {"warnings": ["The joined cell has rearranged, moving an atom of O in Bi₂O₃ by 1.2 Å, and another search could end elsewhere.", "The comparison with measurements had no search of the whole zone, and took every spin–orbit shift from r²SCAN, so it doesn't test how the edges of Bi₂O₃ are found here."]}, "run_times": ["structure search with the learned potential PET-MAD and D3 (268 atoms): 552 s on 16 vCPUs (Intel Xeon).", "r²SCAN+rVV10 potentials and edges of a bulk crystal in our DFT code, 2 runs (7 to 20 atoms): 5 to 8 s each on 16 vCPUs (AMD EPYC).", "HSE06 band edges of a bulk crystal in our DFT code (20 atoms): 19 s on 60 vCPUs (Intel Xeon).", "HSE06 band edges of a bulk crystal in our DFT code (7 atoms): 17 s on 16 vCPUs (AMD EPYC).", "r²SCAN+rVV10 relaxation of a slab in our DFT code, 3 runs (100 to 268 atoms): 153 to 1,629 s each on 16 vCPUs (Intel Xeon).", "r²SCAN+rVV10 single point of a slab in our DFT code, 3 runs (100 to 268 atoms): 75 to 440 s each on 16 vCPUs (Intel Xeon).", "HSE06 band edges of Bi₂O₃, at listed points and over the zone, in our DFT code (20 atoms): 18 s on 16 vCPUs (AMD EPYC).", "HSE06 band edges of Bi₂O₃ over the zone, without and with spin–orbit coupling, each started from r²SCAN, in our DFT code (20 atoms): 169 s on 16 vCPUs (Intel Xeon).", "HSE06 band edges of Al₄C₃, at listed points and over the zone, in our DFT code (7 atoms): 10 s on 16 vCPUs (AMD EPYC)."]}